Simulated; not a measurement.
{"material": "amorphous Si₉₂Ti₈ oxynitride with 33% N", "family": "silicate, aluminate and oxynitride glasses", "design": {"Al": 0, "Mg": 0, "Sr": 0, "La": 0, "Y": 0, "Sc": 0, "Ta": 0, "Ti": 8, "nitrogen": 33}, "nominal_atomic_percent": {"Si": 33.86, "Ti": 2.94, "O": 42.34, "N": 20.85}, "method": "One small cell of this glass, which a learned potential quenched from the melt. r²SCAN in the DFT code relaxed the atoms without spin, in a cell whose volume the potential had set, and HSE06 was run on the result. A gap lies between a cell's highest filled and lowest empty levels at Γ, so tail and defect states count. The formation energy is from the elements' crystals and O₂ and N₂ molecules, with no correction. The quench is many orders of magnitude faster than any real melt's, and the glass has no hydrogen or pores, so a deposited film may be denser or lighter. This composition may crystallise, unmix or lose nitrogen when it is really melted.", "check_against_measurements": "None of these values has been checked against measurements.", "atoms_in_the_cell": {"N": 16, "O": 32, "Si": 26, "Ti": 2}, "shows_crystalline_order": false, "formation_energy_ev_per_atom": -2.199, "r2scan_gap_ev": 2.843, "hse06_gap_ev": 4.075, "relaxation": {"converged": true, "steps": 7, "energy_change_ev": -0.101, "largest_force_left_ev_per_angstrom": 0.051}, "structure_from_the_learned_potential": {"cubic_cell_side_angstrom": 9.968, "positions_angstrom": {"N": [[2.819, 1.289, 5.373], [5.898, 8.585, 1.947], [9.935, 6.854, 4.115], [8.736, 9.643, 2.828], [9.004, 1.385, 8.793], [3.343, 9.743, 2.725], [5.127, 2.685, 5.014], [9.55, 8.453, 8.721], [9.79, 2.307, 1.623], [0.857, 0.947, 3.928], [8.081, 2.111, 4.172], [4.644, 0.22, 0.155], [1.004, 8.264, 1.723], [2.756, 5.258, 8.876], [6.284, 5.855, 1.077], [4.752, 7.407, 9.384]], "O": [[7.68, 6.428, 8.82], [4.385, 0.993, 7.587], [0.764, 0.185, 6.88], [7.211, 8.326, 4.486], [7.749, 2.869, 6.847], [8.247, 9.773, 6.636], [0.209, 5.698, 8.165], [0.238, 2.51, 5.97], [8.203, 4.375, 2.195], [5.471, 4.846, 8.555], [7.239, 5.892, 4.041], [5.798, 1.164, 2.721], [1.062, 3.083, 9.196], [4.052, 2.89, 9.568], [0.353, 4.983, 0.64], [8.553, 6.918, 6.439], [1.085, 0.376, 9.955], [6.06, 8.509, 6.987], [5.469, 4.381, 2.997], [6.376, 1.847, 8.837], [3.398, 7.832, 7.406], [1.999, 7.739, 9.495], [6.119, 0.454, 5.257], [3.118, 2.485, 2.932], [8.274, 7.407, 2.176], [3.709, 3.397, 7.078], [3.731, 7.196, 1.706], [7.769, 3.901, 9.369], [8.997, 4.596, 5.314], [2.678, 4.941, 4.57], [2.357, 7.226, 3.712], [0.805, 4.617, 3.033]], "Si": [[8.596, 6.13, 4.973], [4.892, 0.044, 1.845], [5.231, 7.231, 1.039], [9.024, 6.868, 8.031], [4.842, 1.534, 9.156], [2.576, 1.089, 3.607], [4.09, 2.029, 6.251], [1.12, 1.189, 5.645], [9.759, 4.066, 1.876], [9.367, 9.938, 7.795], [2.631, 8.168, 2.425], [9.33, 1.273, 3.08], [8.722, 3.027, 5.54], [7.34, 8.614, 2.84], [9.67, 8.054, 2.798], [3.183, 6.939, 8.779], [0.827, 8.708, 0.016], [6.964, 9.192, 5.845], [1.088, 4.744, 9.178], [0.273, 1.815, 9.94], [7.762, 2.535, 8.445], [6.323, 1.693, 4.216], [4.004, 4.13, 8.504], [6.786, 5.246, 9.471], [6.855, 5.182, 2.594], [1.453, 5.863, 3.911]], "Ti": [[4.008, 3.791, 3.879], [4.741, 8.848, 8.17]]}}, "structure_relaxed_by_dft": {"cubic_cell_side_angstrom": 9.968, "positions_angstrom": {"N": [[2.803, 1.319, 5.38], [5.897, 8.589, 1.942], [9.932, 6.837, 4.095], [8.758, 9.639, 2.761], [8.986, 1.386, 8.788], [3.336, 9.739, 2.727], [5.125, 2.683, 5.025], [9.55, 8.441, 8.713], [9.788, 2.32, 1.622], [0.857, 0.949, 3.928], [8.09, 2.096, 4.184], [4.64, 0.216, 0.166], [1.007, 8.224, 1.705], [2.744, 5.263, 8.885], [6.27, 5.853, 1.09], [4.765, 7.416, 9.374]], "O": [[7.667, 6.425, 8.821], [4.355, 0.978, 7.595], [0.782, 0.185, 6.899], [7.215, 8.385, 4.463], [7.748, 2.904, 6.848], [8.279, 9.778, 6.602], [0.19, 5.69, 8.176], [0.23, 2.508, 5.983], [8.222, 4.397, 2.214], [5.457, 4.852, 8.565], [7.211, 5.899, 4.062], [5.821, 1.133, 2.751], [1.035, 3.084, 9.177], [4.039, 2.885, 9.571], [0.352, 4.996, 0.65], [8.554, 6.895, 6.433], [1.066, 0.377, 0.004], [6.099, 8.495, 7.0], [5.505, 4.33, 2.988], [6.349, 1.846, 8.794], [3.425, 7.817, 7.388], [2.043, 7.814, 9.458], [6.118, 0.483, 5.316], [3.135, 2.483, 2.942], [8.266, 7.387, 2.188], [3.704, 3.409, 7.083], [3.718, 7.192, 1.682], [7.751, 3.898, 9.371], [9.0, 4.596, 5.293], [2.7, 4.941, 4.573], [2.36, 7.232, 3.722], [0.832, 4.606, 3.037]], "Si": [[8.594, 6.128, 4.956], [4.889, 0.049, 1.854], [5.233, 7.246, 1.04], [9.005, 6.862, 8.024], [4.821, 1.525, 9.162], [2.58, 1.096, 3.614], [4.079, 2.029, 6.267], [1.11, 1.189, 5.654], [9.776, 4.077, 1.889], [9.372, 9.939, 7.789], [2.629, 8.153, 2.429], [9.33, 1.264, 3.074], [8.726, 3.031, 5.55], [7.349, 8.621, 2.813], [9.67, 8.028, 2.784], [3.204, 6.94, 8.787], [0.827, 8.708, 0.006], [6.974, 9.199, 5.848], [1.071, 4.741, 9.186], [0.248, 1.815, 9.944], [7.738, 2.537, 8.436], [6.33, 1.687, 4.239], [3.997, 4.126, 8.517], [6.776, 5.244, 9.477], [6.865, 5.185, 2.611], [1.47, 5.857, 3.914]], "Ti": [[4.026, 3.796, 3.886], [4.73, 8.84, 8.125]]}}, "run_times": ["a learned potential's quench at 7 K/ps in LAMMPS, 4 melts to a run, 4 runs (402 atoms): 4,120 to 4,490 s each on 4 vCPUs (AMD EPYC).", "a learned potential's quench of 6 small cells in LAMMPS (79 atoms): 204 s on 4 vCPUs (AMD EPYC).", "r²SCAN relaxation, 6 runs (76 to 84 atoms): 25 to 81 s each on 16 vCPUs (Intel Xeon).", "r²SCAN single point, 6 runs (76 to 84 atoms): 7 to 16 s each on 16 vCPUs (Intel Xeon).", "HSE06 single point, 6 runs (76 to 84 atoms): 16 to 55 s each on 16 vCPUs (Intel Xeon)."]}